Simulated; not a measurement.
{"series": "Thermal ALD from Ir(CH2CHCH2)(CO)3 and H2", "what_changes": "the film or its face", "about": "These values are gathered from the members' own records, and the series may have further members that aren't given here. A pair of members is compared in the methods that have both. The methods disagree on it if two put it in opposite orders, each by more than any stated margin, and it's otherwise too close to tell if one is within that margin. Signs are counted likewise. A percentage is null where the mean size is within the margin. Agreement between methods doesn't show that they're right.", "quantities": [{"quantity": "the lowest temperature at which the film grows, limited or not, in K", "methods_and_checks": ["Our own mean-field simulations of thermal ALD on one face of the film, every 25 °C from 50 to 650 °C, with rate constants from plane-wave DFT: rev-vdW-DF2's structures and vibrations, and each functional's single points. Doses are 10 Pa of the precursor for 2 s and 100 Pa of each co-reactant for 10 s. optB88-vdW is close kin to rev-vdW-DF2, and RPBE has no dispersion, which can give a molecule a false barrier to landing. The model has only the film's own surface and buries free carbon only where a quantity says so, so it can miss the decomposition that ends a real window. It assumes that by-products never return, so that an uphill cycle can run, that a dose of Si or B limits itself, and that just one layer of a compound film can react in a cycle, and mixes freely. It also assumes that H and a co-reactant's own species don't crowd the precursor's, though in DFT's layers they do. Many windows rest on that, so a note gives rev-vdW-DF2's value with shared crowding where it differs. Each cycle has its own list of steps, whose choice can change a carbon-bearing precursor's growth hundreds of times, and decide whether there is any. A full layer can jam, since a step's products need their whole size in it, which can give a false lack of growth. Growth can be very sensitive to those sizes: making one residue 7% smaller cut one cycle's a hundredfold, and giving fragments that differ only in H their own sizes, in place of one, moved some onsets by over 200 K, in several functionals alike. Growth counts as the film's where it's near its composition, the precursor doesn't go on depositing with its residues, and no one foreign solid stays favoured, with over one atom a nm² of its foreign elements on the face, through all the doses (in unlimited growth, the precursor's) of the last cycle, or of most of the last ones where they swing. One usually is after some dose, so a real film may be impure. Growth doesn't count as self-limited where a longer dose of the precursor, or of a co-reactant with Al or Zn, was found to raise the deposit steeply, to several layers. All four functionals put every checked deposition from a halide, a carbonyl or RuO4 too far uphill, by about half of its enthalpy's mean size, so a lack of growth, or etching, may be false even where they agree. This model missed our pass mark against published processes (70% of each outcome right, and temperatures within 50 K, better than guessing their median and 75% in order). So did an earlier version, whose cases guided its changes. It ran at its own doses, on flat faces, and is fitted to no case, but wasn't built blind to any. Growth counted, self-limited or not, at any temperature that the paper tried, unless one foreign solid stayed favoured. The figures are rev-vdW-DF2's. Its new cases are too few for a pass. Of 6 processes that grew the metal, it grew it in 3, but all of those are just old cases with one more dose. In 6 that grew an oxide or a nitride, it grew no metal, but nothing else either. For 7 precursors, its temperatures of decomposition were a mean 219 K from the published ones (42% of the absolute temperature; +162 K with its sign), or 120 K (23%; +40 K) if their carbon can become graphite, against 85 K for guessing their median. Many of the published ones are only upper bounds, and one is disputed. On the old cases, which are no test of the changes, it grew the metal in 19 of the 24 that did (RPBE in 4, and rev-vdW-DF2 in 2 if every adsorbate crowds every other), and wrongly in 3 of the 11 that didn't. It was off by 78 K (16%; +58 K) in 18 lowest reported temperatures of growth, against 47 K for guessing, and by 267 K (50%; +255 K) in 8 of decomposition, or 126 K (24%; +37 K) with graphite, against 86 K. Temperatures outside 50 to 650 °C count as those ends, and without graphite 9 of the 15 precursors didn't decompose below 650 °C. Most of the processes that grew the metal burn the ligands of Ru, Rh or Ir, and none confirms the model's growth from a chloride, or of a silicide or an aluminide. The model also missed our pass mark on published processes for Co, Cu, Ni, Pt, W and four nitrides, with no silicide or aluminide among them. They were listed beforehand, but the model was then changed after runs on closely related cycles, and a few weren't calculated. In rev-vdW-DF2 it grew the metal in 13 of 15 that did (7 if every adsorbate crowds every other, and 4 in RPBE), though two of those were only a Cu precursor's own decomposition. The count stayed at 13 until more of nitrogen's steps were added, which made it 14, but that came after these results had been seen, so the gain is no test. It grew the metal in just 2 of 12 more that had been set aside as poorer tests. It grew a conducting nitride in 2 of 10 that did, and only from 450 °C. Of 28 that gave an oxide, another nitride or nothing, it wrongly grew the conductor in 11 (4 with that crowding), and nothing in 14. With O₂ or O₃ as the only co-reactant, all 12 processes of Co, Cu, Ni and W really gave oxides, but it gave the metal in 7. It was off by a mean 122 K (23% of the absolute temperature; +89 K with its sign) in 11 lowest reported temperatures of growth, most of all on the nitrides, against 79 K for guessing their median. In 11 temperatures of decomposition, many only bounds and none on Cu or Ni, it was off by 264 K (51%; +264 K), or 135 K (26%; +84 K) with graphite, against 66 K. Those figures count as 650 °C the 2 that didn't grow below that, and the 7 that didn't decompose (1 with graphite)."], "members": [{"member": "Ir(100)", "note": "None up to 923 K in optB88-vdW. Perhaps lower in rev-vdW-DF2 and RPBE. With shared crowding, none. How much of it would form wasn't calculated. At 225 °C rev-vdW-DF2 favours solid C after Ir(CH2CHCH2)(CO)3, by 1.42 eV an atom. The model keeps such atoms on top, for another dose to remove, so a real film may be less pure, or that solid. As the precursor lands, a ligand already lets go of much of its hold on the metal, so its binding includes that, and its first barriers aren't those of the whole molecule. Whether a search finds such a form is partly chance, and can make similar precursors' binding differ by over 2 eV. The precursor's carbon has no sink in the model's main runs, so any that stays shuts the face, and limits the growth by assumption. A lack of deposition by the precursor alone, or a window's upper end, is therefore no sign that it's stable. In the other limit, if its carbon can also become graphite with no barrier, which may be too easy, the precursor alone first goes on depositing at 175 °C in rev-vdW-DF2. Only bare C atoms and chains become graphite, so any other fragments can jam the face, and delay that by over 100 K.", "r²SCAN+rVV10": 348.0}, {"member": "Ir(111)", "note": "None up to 923 K in rev-vdW-DF2, optB88-vdW and RPBE. The cycles already deposit from 348 K in rev-vdW-DF2 (solid C), 398 K in r²SCAN+rVV10 (solid C), 348 K in optB88-vdW (solid C) and 448 K in RPBE (solid C), and only the favouring of that solid keeps this from counting. How much of it would form wasn't calculated. The precursor's carbon has no sink in the model's main runs, so any that stays shuts the face, and limits the growth by assumption. A lack of deposition by the precursor alone, or a window's upper end, is therefore no sign that it's stable. In the other limit, if its carbon can also become graphite with no barrier, which may be too easy, the precursor alone first goes on depositing at 75 °C in rev-vdW-DF2. Only bare C atoms and chains become graphite, so any other fragments can jam the face, and delay that by over 100 K. Only thresholds tell the two apart, so it may still rise in step with the dose."}, {"member": "Ir(211)", "note": "None up to 923 K in rev-vdW-DF2 and optB88-vdW. Perhaps lower in r²SCAN+rVV10 and RPBE. How much of it would form wasn't calculated. In the model all sites are alike, and each fragment and top has the best place that was found, so on this face every site can act as the step's edge, and the terraces have no paths of their own. As the precursor lands, a ligand already lets go of much of its hold on the metal, so its binding includes that, and its first barriers aren't those of the whole molecule. Whether a search finds such a form is partly chance, and can make similar precursors' binding differ by over 2 eV. The precursor's carbon has no sink in the model's main runs, so any that stays shuts the face, and limits the growth by assumption. A lack of deposition by the precursor alone, or a window's upper end, is therefore no sign that it's stable. In the other limit, if its carbon can also become graphite with no barrier, which may be too easy, the precursor alone first goes on depositing at 50 °C in rev-vdW-DF2. Only bare C atoms and chains become graphite, so any other fragments can jam the face, and delay that by over 100 K."}]}, {"quantity": "the lowest temperature at which the precursor by itself goes on depositing its metal, or a carbide, nitride, oxide or phosphide of it, in K", "methods_and_checks": ["Our own mean-field simulations of thermal ALD on one face of the film, every 25 °C from 50 to 650 °C, with rate constants from plane-wave DFT: rev-vdW-DF2's structures and vibrations, and each functional's single points. Doses are 10 Pa of the precursor for 2 s and 100 Pa of each co-reactant for 10 s. optB88-vdW is close kin to rev-vdW-DF2, and RPBE has no dispersion, which can give a molecule a false barrier to landing. The model has only the film's own surface and buries free carbon only where a quantity says so, so it can miss the decomposition that ends a real window. It assumes that by-products never return, so that an uphill cycle can run, that a dose of Si or B limits itself, and that just one layer of a compound film can react in a cycle, and mixes freely. It also assumes that H and a co-reactant's own species don't crowd the precursor's, though in DFT's layers they do. Many windows rest on that, so a note gives rev-vdW-DF2's value with shared crowding where it differs. Each cycle has its own list of steps, whose choice can change a carbon-bearing precursor's growth hundreds of times, and decide whether there is any. A full layer can jam, since a step's products need their whole size in it, which can give a false lack of growth. Growth can be very sensitive to those sizes: making one residue 7% smaller cut one cycle's a hundredfold, and giving fragments that differ only in H their own sizes, in place of one, moved some onsets by over 200 K, in several functionals alike. Growth counts as the film's where it's near its composition, the precursor doesn't go on depositing with its residues, and no one foreign solid stays favoured, with over one atom a nm² of its foreign elements on the face, through all the doses (in unlimited growth, the precursor's) of the last cycle, or of most of the last ones where they swing. One usually is after some dose, so a real film may be impure. Growth doesn't count as self-limited where a longer dose of the precursor, or of a co-reactant with Al or Zn, was found to raise the deposit steeply, to several layers. All four functionals put every checked deposition from a halide, a carbonyl or RuO4 too far uphill, by about half of its enthalpy's mean size, so a lack of growth, or etching, may be false even where they agree. This model missed our pass mark against published processes (70% of each outcome right, and temperatures within 50 K, better than guessing their median and 75% in order). So did an earlier version, whose cases guided its changes. It ran at its own doses, on flat faces, and is fitted to no case, but wasn't built blind to any. Growth counted, self-limited or not, at any temperature that the paper tried, unless one foreign solid stayed favoured. The figures are rev-vdW-DF2's. Its new cases are too few for a pass. Of 6 processes that grew the metal, it grew it in 3, but all of those are just old cases with one more dose. In 6 that grew an oxide or a nitride, it grew no metal, but nothing else either. For 7 precursors, its temperatures of decomposition were a mean 219 K from the published ones (42% of the absolute temperature; +162 K with its sign), or 120 K (23%; +40 K) if their carbon can become graphite, against 85 K for guessing their median. Many of the published ones are only upper bounds, and one is disputed. On the old cases, which are no test of the changes, it grew the metal in 19 of the 24 that did (RPBE in 4, and rev-vdW-DF2 in 2 if every adsorbate crowds every other), and wrongly in 3 of the 11 that didn't. It was off by 78 K (16%; +58 K) in 18 lowest reported temperatures of growth, against 47 K for guessing, and by 267 K (50%; +255 K) in 8 of decomposition, or 126 K (24%; +37 K) with graphite, against 86 K. Temperatures outside 50 to 650 °C count as those ends, and without graphite 9 of the 15 precursors didn't decompose below 650 °C. Most of the processes that grew the metal burn the ligands of Ru, Rh or Ir, and none confirms the model's growth from a chloride, or of a silicide or an aluminide. The model also missed our pass mark on published processes for Co, Cu, Ni, Pt, W and four nitrides, with no silicide or aluminide among them. They were listed beforehand, but the model was then changed after runs on closely related cycles, and a few weren't calculated. In rev-vdW-DF2 it grew the metal in 13 of 15 that did (7 if every adsorbate crowds every other, and 4 in RPBE), though two of those were only a Cu precursor's own decomposition. The count stayed at 13 until more of nitrogen's steps were added, which made it 14, but that came after these results had been seen, so the gain is no test. It grew the metal in just 2 of 12 more that had been set aside as poorer tests. It grew a conducting nitride in 2 of 10 that did, and only from 450 °C. Of 28 that gave an oxide, another nitride or nothing, it wrongly grew the conductor in 11 (4 with that crowding), and nothing in 14. With O₂ or O₃ as the only co-reactant, all 12 processes of Co, Cu, Ni and W really gave oxides, but it gave the metal in 7. It was off by a mean 122 K (23% of the absolute temperature; +89 K with its sign) in 11 lowest reported temperatures of growth, most of all on the nitrides, against 79 K for guessing their median. In 11 temperatures of decomposition, many only bounds and none on Cu or Ni, it was off by 264 K (51%; +264 K), or 135 K (26%; +84 K) with graphite, against 66 K. Those figures count as 650 °C the 2 that didn't grow below that, and the 7 that didn't decompose (1 with graphite)."], "members": [{"member": "Ir(100)", "note": "No temperature can be given in RPBE. As the precursor lands, a ligand already lets go of much of its hold on the metal, so its binding includes that, and its first barriers aren't those of the whole molecule. Whether a search finds such a form is partly chance, and can make similar precursors' binding differ by over 2 eV. The precursor's carbon has no sink in the model's main runs, so any that stays shuts the face, and limits the growth by assumption. A lack of deposition by the precursor alone, or a window's upper end, is therefore no sign that it's stable. In the other limit, if its carbon can also become graphite with no barrier, which may be too easy, the precursor alone first goes on depositing at 175 °C in rev-vdW-DF2. Only bare C atoms and chains become graphite, so any other fragments can jam the face, and delay that by over 100 K.", "rev-vdW-DF2": 523.0, "optB88-vdW": 473.0}, {"member": "Ir(111)", "note": "With shared crowding, 373 K. The precursor's carbon has no sink in the model's main runs, so any that stays shuts the face, and limits the growth by assumption. A lack of deposition by the precursor alone, or a window's upper end, is therefore no sign that it's stable. In the other limit, if its carbon can also become graphite with no barrier, which may be too easy, the precursor alone first goes on depositing at 75 °C in rev-vdW-DF2. Only bare C atoms and chains become graphite, so any other fragments can jam the face, and delay that by over 100 K.", "rev-vdW-DF2": 348.0, "r²SCAN+rVV10": 373.0, "optB88-vdW": 348.0, "RPBE": 473.0}, {"member": "Ir(211)", "note": "Perhaps lower in rev-vdW-DF2 and optB88-vdW. With shared crowding, 348 K. In the model all sites are alike, and each fragment and top has the best place that was found, so on this face every site can act as the step's edge, and the terraces have no paths of their own. As the precursor lands, a ligand already lets go of much of its hold on the metal, so its binding includes that, and its first barriers aren't those of the whole molecule. Whether a search finds such a form is partly chance, and can make similar precursors' binding differ by over 2 eV. The precursor's carbon has no sink in the model's main runs, so any that stays shuts the face, and limits the growth by assumption. A lack of deposition by the precursor alone, or a window's upper end, is therefore no sign that it's stable. In the other limit, if its carbon can also become graphite with no barrier, which may be too easy, the precursor alone first goes on depositing at 50 °C in rev-vdW-DF2. Only bare C atoms and chains become graphite, so any other fragments can jam the face, and delay that by over 100 K.", "r²SCAN+rVV10": 348.0, "RPBE": 498.0}]}, {"quantity": "the lowest temperature at which one dose of the precursor by itself leaves a C atom a nm² in broken ligands, in K", "methods_and_checks": ["Our own mean-field simulations of thermal ALD on one face of the film, every 25 °C from 50 to 650 °C, with rate constants from plane-wave DFT: rev-vdW-DF2's structures and vibrations, and each functional's single points. Doses are 10 Pa of the precursor for 2 s and 100 Pa of each co-reactant for 10 s. optB88-vdW is close kin to rev-vdW-DF2, and RPBE has no dispersion, which can give a molecule a false barrier to landing. The model has only the film's own surface and buries free carbon only where a quantity says so, so it can miss the decomposition that ends a real window. It assumes that by-products never return, so that an uphill cycle can run, that a dose of Si or B limits itself, and that just one layer of a compound film can react in a cycle, and mixes freely. It also assumes that H and a co-reactant's own species don't crowd the precursor's, though in DFT's layers they do. Many windows rest on that, so a note gives rev-vdW-DF2's value with shared crowding where it differs. Each cycle has its own list of steps, whose choice can change a carbon-bearing precursor's growth hundreds of times, and decide whether there is any. A full layer can jam, since a step's products need their whole size in it, which can give a false lack of growth. Growth can be very sensitive to those sizes: making one residue 7% smaller cut one cycle's a hundredfold, and giving fragments that differ only in H their own sizes, in place of one, moved some onsets by over 200 K, in several functionals alike. Growth counts as the film's where it's near its composition, the precursor doesn't go on depositing with its residues, and no one foreign solid stays favoured, with over one atom a nm² of its foreign elements on the face, through all the doses (in unlimited growth, the precursor's) of the last cycle, or of most of the last ones where they swing. One usually is after some dose, so a real film may be impure. Growth doesn't count as self-limited where a longer dose of the precursor, or of a co-reactant with Al or Zn, was found to raise the deposit steeply, to several layers. All four functionals put every checked deposition from a halide, a carbonyl or RuO4 too far uphill, by about half of its enthalpy's mean size, so a lack of growth, or etching, may be false even where they agree. This model missed our pass mark against published processes (70% of each outcome right, and temperatures within 50 K, better than guessing their median and 75% in order). So did an earlier version, whose cases guided its changes. It ran at its own doses, on flat faces, and is fitted to no case, but wasn't built blind to any. Growth counted, self-limited or not, at any temperature that the paper tried, unless one foreign solid stayed favoured. The figures are rev-vdW-DF2's. Its new cases are too few for a pass. Of 6 processes that grew the metal, it grew it in 3, but all of those are just old cases with one more dose. In 6 that grew an oxide or a nitride, it grew no metal, but nothing else either. For 7 precursors, its temperatures of decomposition were a mean 219 K from the published ones (42% of the absolute temperature; +162 K with its sign), or 120 K (23%; +40 K) if their carbon can become graphite, against 85 K for guessing their median. Many of the published ones are only upper bounds, and one is disputed. On the old cases, which are no test of the changes, it grew the metal in 19 of the 24 that did (RPBE in 4, and rev-vdW-DF2 in 2 if every adsorbate crowds every other), and wrongly in 3 of the 11 that didn't. It was off by 78 K (16%; +58 K) in 18 lowest reported temperatures of growth, against 47 K for guessing, and by 267 K (50%; +255 K) in 8 of decomposition, or 126 K (24%; +37 K) with graphite, against 86 K. Temperatures outside 50 to 650 °C count as those ends, and without graphite 9 of the 15 precursors didn't decompose below 650 °C. Most of the processes that grew the metal burn the ligands of Ru, Rh or Ir, and none confirms the model's growth from a chloride, or of a silicide or an aluminide. The model also missed our pass mark on published processes for Co, Cu, Ni, Pt, W and four nitrides, with no silicide or aluminide among them. They were listed beforehand, but the model was then changed after runs on closely related cycles, and a few weren't calculated. In rev-vdW-DF2 it grew the metal in 13 of 15 that did (7 if every adsorbate crowds every other, and 4 in RPBE), though two of those were only a Cu precursor's own decomposition. The count stayed at 13 until more of nitrogen's steps were added, which made it 14, but that came after these results had been seen, so the gain is no test. It grew the metal in just 2 of 12 more that had been set aside as poorer tests. It grew a conducting nitride in 2 of 10 that did, and only from 450 °C. Of 28 that gave an oxide, another nitride or nothing, it wrongly grew the conductor in 11 (4 with that crowding), and nothing in 14. With O₂ or O₃ as the only co-reactant, all 12 processes of Co, Cu, Ni and W really gave oxides, but it gave the metal in 7. It was off by a mean 122 K (23% of the absolute temperature; +89 K with its sign) in 11 lowest reported temperatures of growth, most of all on the nitrides, against 79 K for guessing their median. In 11 temperatures of decomposition, many only bounds and none on Cu or Ni, it was off by 264 K (51%; +264 K), or 135 K (26%; +84 K) with graphite, against 66 K. Those figures count as 650 °C the 2 that didn't grow below that, and the 7 that didn't decompose (1 with graphite)."], "members": [{"member": "Ir(100)", "note": "Perhaps lower in rev-vdW-DF2, r²SCAN+rVV10, optB88-vdW and RPBE. As the precursor lands, a ligand already lets go of much of its hold on the metal, so its binding includes that, and its first barriers aren't those of the whole molecule. Whether a search finds such a form is partly chance, and can make similar precursors' binding differ by over 2 eV. The precursor's carbon has no sink in the model's main runs, so any that stays shuts the face, and limits the growth by assumption. A lack of deposition by the precursor alone, or a window's upper end, is therefore no sign that it's stable. In the other limit, if its carbon can also become graphite with no barrier, which may be too easy, the precursor alone first goes on depositing at 175 °C in rev-vdW-DF2. Only bare C atoms and chains become graphite, so any other fragments can jam the face, and delay that by over 100 K."}, {"member": "Ir(111)", "note": "Perhaps lower in rev-vdW-DF2, r²SCAN+rVV10 and optB88-vdW. With shared crowding, 398 K. The precursor's carbon has no sink in the model's main runs, so any that stays shuts the face, and limits the growth by assumption. A lack of deposition by the precursor alone, or a window's upper end, is therefore no sign that it's stable. In the other limit, if its carbon can also become graphite with no barrier, which may be too easy, the precursor alone first goes on depositing at 75 °C in rev-vdW-DF2. Only bare C atoms and chains become graphite, so any other fragments can jam the face, and delay that by over 100 K.", "RPBE": 498.0}, {"member": "Ir(211)", "note": "Perhaps lower in RPBE. In the model all sites are alike, and each fragment and top has the best place that was found, so on this face every site can act as the step's edge, and the terraces have no paths of their own. As the precursor lands, a ligand already lets go of much of its hold on the metal, so its binding includes that, and its first barriers aren't those of the whole molecule. Whether a search finds such a form is partly chance, and can make similar precursors' binding differ by over 2 eV. The precursor's carbon has no sink in the model's main runs, so any that stays shuts the face, and limits the growth by assumption. A lack of deposition by the precursor alone, or a window's upper end, is therefore no sign that it's stable. In the other limit, if its carbon can also become graphite with no barrier, which may be too easy, the precursor alone first goes on depositing at 50 °C in rev-vdW-DF2. Only bare C atoms and chains become graphite, so any other fragments can jam the face, and delay that by over 100 K.", "rev-vdW-DF2": 373.0, "r²SCAN+rVV10": 348.0, "optB88-vdW": 398.0}]}, {"quantity": "the lowest temperature at which the precursor by itself goes on depositing if its carbon can also become graphite with no barrier, in K", "methods_and_checks": ["Our own mean-field simulations of thermal ALD on one face of the film, every 25 °C from 50 to 650 °C, with rate constants from plane-wave DFT: rev-vdW-DF2's structures and vibrations, and each functional's single points. Doses are 10 Pa of the precursor for 2 s and 100 Pa of each co-reactant for 10 s. optB88-vdW is close kin to rev-vdW-DF2, and RPBE has no dispersion, which can give a molecule a false barrier to landing. The model has only the film's own surface and buries free carbon only where a quantity says so, so it can miss the decomposition that ends a real window. It assumes that by-products never return, so that an uphill cycle can run, that a dose of Si or B limits itself, and that just one layer of a compound film can react in a cycle, and mixes freely. It also assumes that H and a co-reactant's own species don't crowd the precursor's, though in DFT's layers they do. Many windows rest on that, so a note gives rev-vdW-DF2's value with shared crowding where it differs. Each cycle has its own list of steps, whose choice can change a carbon-bearing precursor's growth hundreds of times, and decide whether there is any. A full layer can jam, since a step's products need their whole size in it, which can give a false lack of growth. Growth can be very sensitive to those sizes: making one residue 7% smaller cut one cycle's a hundredfold, and giving fragments that differ only in H their own sizes, in place of one, moved some onsets by over 200 K, in several functionals alike. Growth counts as the film's where it's near its composition, the precursor doesn't go on depositing with its residues, and no one foreign solid stays favoured, with over one atom a nm² of its foreign elements on the face, through all the doses (in unlimited growth, the precursor's) of the last cycle, or of most of the last ones where they swing. One usually is after some dose, so a real film may be impure. Growth doesn't count as self-limited where a longer dose of the precursor, or of a co-reactant with Al or Zn, was found to raise the deposit steeply, to several layers. All four functionals put every checked deposition from a halide, a carbonyl or RuO4 too far uphill, by about half of its enthalpy's mean size, so a lack of growth, or etching, may be false even where they agree. This model missed our pass mark against published processes (70% of each outcome right, and temperatures within 50 K, better than guessing their median and 75% in order). So did an earlier version, whose cases guided its changes. It ran at its own doses, on flat faces, and is fitted to no case, but wasn't built blind to any. Growth counted, self-limited or not, at any temperature that the paper tried, unless one foreign solid stayed favoured. The figures are rev-vdW-DF2's. Its new cases are too few for a pass. Of 6 processes that grew the metal, it grew it in 3, but all of those are just old cases with one more dose. In 6 that grew an oxide or a nitride, it grew no metal, but nothing else either. For 7 precursors, its temperatures of decomposition were a mean 219 K from the published ones (42% of the absolute temperature; +162 K with its sign), or 120 K (23%; +40 K) if their carbon can become graphite, against 85 K for guessing their median. Many of the published ones are only upper bounds, and one is disputed. On the old cases, which are no test of the changes, it grew the metal in 19 of the 24 that did (RPBE in 4, and rev-vdW-DF2 in 2 if every adsorbate crowds every other), and wrongly in 3 of the 11 that didn't. It was off by 78 K (16%; +58 K) in 18 lowest reported temperatures of growth, against 47 K for guessing, and by 267 K (50%; +255 K) in 8 of decomposition, or 126 K (24%; +37 K) with graphite, against 86 K. Temperatures outside 50 to 650 °C count as those ends, and without graphite 9 of the 15 precursors didn't decompose below 650 °C. Most of the processes that grew the metal burn the ligands of Ru, Rh or Ir, and none confirms the model's growth from a chloride, or of a silicide or an aluminide. The model also missed our pass mark on published processes for Co, Cu, Ni, Pt, W and four nitrides, with no silicide or aluminide among them. They were listed beforehand, but the model was then changed after runs on closely related cycles, and a few weren't calculated. In rev-vdW-DF2 it grew the metal in 13 of 15 that did (7 if every adsorbate crowds every other, and 4 in RPBE), though two of those were only a Cu precursor's own decomposition. The count stayed at 13 until more of nitrogen's steps were added, which made it 14, but that came after these results had been seen, so the gain is no test. It grew the metal in just 2 of 12 more that had been set aside as poorer tests. It grew a conducting nitride in 2 of 10 that did, and only from 450 °C. Of 28 that gave an oxide, another nitride or nothing, it wrongly grew the conductor in 11 (4 with that crowding), and nothing in 14. With O₂ or O₃ as the only co-reactant, all 12 processes of Co, Cu, Ni and W really gave oxides, but it gave the metal in 7. It was off by a mean 122 K (23% of the absolute temperature; +89 K with its sign) in 11 lowest reported temperatures of growth, most of all on the nitrides, against 79 K for guessing their median. In 11 temperatures of decomposition, many only bounds and none on Cu or Ni, it was off by 264 K (51%; +264 K), or 135 K (26%; +84 K) with graphite, against 66 K. Those figures count as 650 °C the 2 that didn't grow below that, and the 7 that didn't decompose (1 with graphite)."], "members": [{"member": "Ir(100)", "note": "With shared crowding, 498 K. As the precursor lands, a ligand already lets go of much of its hold on the metal, so its binding includes that, and its first barriers aren't those of the whole molecule. Whether a search finds such a form is partly chance, and can make similar precursors' binding differ by over 2 eV. The precursor's carbon has no sink in the model's main runs, so any that stays shuts the face, and limits the growth by assumption. A lack of deposition by the precursor alone, or a window's upper end, is therefore no sign that it's stable. In the other limit, if its carbon can also become graphite with no barrier, which may be too easy, the precursor alone first goes on depositing at 175 °C in rev-vdW-DF2. Only bare C atoms and chains become graphite, so any other fragments can jam the face, and delay that by over 100 K.", "rev-vdW-DF2": 448.0, "r²SCAN+rVV10": 448.0, "optB88-vdW": 448.0, "RPBE": 423.0}, {"member": "Ir(111)", "note": "With shared crowding, 373 K. The precursor's carbon has no sink in the model's main runs, so any that stays shuts the face, and limits the growth by assumption. A lack of deposition by the precursor alone, or a window's upper end, is therefore no sign that it's stable. In the other limit, if its carbon can also become graphite with no barrier, which may be too easy, the precursor alone first goes on depositing at 75 °C in rev-vdW-DF2. Only bare C atoms and chains become graphite, so any other fragments can jam the face, and delay that by over 100 K.", "rev-vdW-DF2": 348.0, "r²SCAN+rVV10": 373.0, "optB88-vdW": 348.0, "RPBE": 473.0}, {"member": "Ir(211)", "note": "Perhaps lower in rev-vdW-DF2 and optB88-vdW. With shared crowding, 348 K. In the model all sites are alike, and each fragment and top has the best place that was found, so on this face every site can act as the step's edge, and the terraces have no paths of their own. As the precursor lands, a ligand already lets go of much of its hold on the metal, so its binding includes that, and its first barriers aren't those of the whole molecule. Whether a search finds such a form is partly chance, and can make similar precursors' binding differ by over 2 eV. The precursor's carbon has no sink in the model's main runs, so any that stays shuts the face, and limits the growth by assumption. A lack of deposition by the precursor alone, or a window's upper end, is therefore no sign that it's stable. In the other limit, if its carbon can also become graphite with no barrier, which may be too easy, the precursor alone first goes on depositing at 50 °C in rev-vdW-DF2. Only bare C atoms and chains become graphite, so any other fragments can jam the face, and delay that by over 100 K.", "r²SCAN+rVV10": 348.0, "RPBE": 498.0}]}, {"quantity": "the width of the film's window of self-limited growth up to 400 °C, in K (25 for each temperature in it)", "methods_and_checks": ["Our own mean-field simulations of thermal ALD on one face of the film, every 25 °C from 50 to 650 °C, with rate constants from plane-wave DFT: rev-vdW-DF2's structures and vibrations, and each functional's single points. Doses are 10 Pa of the precursor for 2 s and 100 Pa of each co-reactant for 10 s. optB88-vdW is close kin to rev-vdW-DF2, and RPBE has no dispersion, which can give a molecule a false barrier to landing. The model has only the film's own surface and buries free carbon only where a quantity says so, so it can miss the decomposition that ends a real window. It assumes that by-products never return, so that an uphill cycle can run, that a dose of Si or B limits itself, and that just one layer of a compound film can react in a cycle, and mixes freely. It also assumes that H and a co-reactant's own species don't crowd the precursor's, though in DFT's layers they do. Many windows rest on that, so a note gives rev-vdW-DF2's value with shared crowding where it differs. Each cycle has its own list of steps, whose choice can change a carbon-bearing precursor's growth hundreds of times, and decide whether there is any. A full layer can jam, since a step's products need their whole size in it, which can give a false lack of growth. Growth can be very sensitive to those sizes: making one residue 7% smaller cut one cycle's a hundredfold, and giving fragments that differ only in H their own sizes, in place of one, moved some onsets by over 200 K, in several functionals alike. Growth counts as the film's where it's near its composition, the precursor doesn't go on depositing with its residues, and no one foreign solid stays favoured, with over one atom a nm² of its foreign elements on the face, through all the doses (in unlimited growth, the precursor's) of the last cycle, or of most of the last ones where they swing. One usually is after some dose, so a real film may be impure. Growth doesn't count as self-limited where a longer dose of the precursor, or of a co-reactant with Al or Zn, was found to raise the deposit steeply, to several layers. All four functionals put every checked deposition from a halide, a carbonyl or RuO4 too far uphill, by about half of its enthalpy's mean size, so a lack of growth, or etching, may be false even where they agree. This model missed our pass mark against published processes (70% of each outcome right, and temperatures within 50 K, better than guessing their median and 75% in order). So did an earlier version, whose cases guided its changes. It ran at its own doses, on flat faces, and is fitted to no case, but wasn't built blind to any. Growth counted, self-limited or not, at any temperature that the paper tried, unless one foreign solid stayed favoured. The figures are rev-vdW-DF2's. Its new cases are too few for a pass. Of 6 processes that grew the metal, it grew it in 3, but all of those are just old cases with one more dose. In 6 that grew an oxide or a nitride, it grew no metal, but nothing else either. For 7 precursors, its temperatures of decomposition were a mean 219 K from the published ones (42% of the absolute temperature; +162 K with its sign), or 120 K (23%; +40 K) if their carbon can become graphite, against 85 K for guessing their median. Many of the published ones are only upper bounds, and one is disputed. On the old cases, which are no test of the changes, it grew the metal in 19 of the 24 that did (RPBE in 4, and rev-vdW-DF2 in 2 if every adsorbate crowds every other), and wrongly in 3 of the 11 that didn't. It was off by 78 K (16%; +58 K) in 18 lowest reported temperatures of growth, against 47 K for guessing, and by 267 K (50%; +255 K) in 8 of decomposition, or 126 K (24%; +37 K) with graphite, against 86 K. Temperatures outside 50 to 650 °C count as those ends, and without graphite 9 of the 15 precursors didn't decompose below 650 °C. Most of the processes that grew the metal burn the ligands of Ru, Rh or Ir, and none confirms the model's growth from a chloride, or of a silicide or an aluminide. The model also missed our pass mark on published processes for Co, Cu, Ni, Pt, W and four nitrides, with no silicide or aluminide among them. They were listed beforehand, but the model was then changed after runs on closely related cycles, and a few weren't calculated. In rev-vdW-DF2 it grew the metal in 13 of 15 that did (7 if every adsorbate crowds every other, and 4 in RPBE), though two of those were only a Cu precursor's own decomposition. The count stayed at 13 until more of nitrogen's steps were added, which made it 14, but that came after these results had been seen, so the gain is no test. It grew the metal in just 2 of 12 more that had been set aside as poorer tests. It grew a conducting nitride in 2 of 10 that did, and only from 450 °C. Of 28 that gave an oxide, another nitride or nothing, it wrongly grew the conductor in 11 (4 with that crowding), and nothing in 14. With O₂ or O₃ as the only co-reactant, all 12 processes of Co, Cu, Ni and W really gave oxides, but it gave the metal in 7. It was off by a mean 122 K (23% of the absolute temperature; +89 K with its sign) in 11 lowest reported temperatures of growth, most of all on the nitrides, against 79 K for guessing their median. In 11 temperatures of decomposition, many only bounds and none on Cu or Ni, it was off by 264 K (51%; +264 K), or 135 K (26%; +84 K) with graphite, against 66 K. Those figures count as 650 °C the 2 that didn't grow below that, and the 7 that didn't decompose (1 with graphite)."], "members": [{"member": "Ir(100)", "note": "With shared crowding, 0 K. The precursor's own deposition leaves 25 K of rev-vdW-DF2's window if its carbon can also become graphite with no barrier. At 225 °C rev-vdW-DF2 favours solid C after Ir(CH2CHCH2)(CO)3, by 1.42 eV an atom. The model keeps such atoms on top, for another dose to remove, so a real film may be less pure, or that solid. As the precursor lands, a ligand already lets go of much of its hold on the metal, so its binding includes that, and its first barriers aren't those of the whole molecule. Whether a search finds such a form is partly chance, and can make similar precursors' binding differ by over 2 eV. The precursor's carbon has no sink in the model's main runs, so any that stays shuts the face, and limits the growth by assumption. A lack of deposition by the precursor alone, or a window's upper end, is therefore no sign that it's stable. In the other limit, if its carbon can also become graphite with no barrier, which may be too easy, the precursor alone first goes on depositing at 175 °C in rev-vdW-DF2. Only bare C atoms and chains become graphite, so any other fragments can jam the face, and delay that by over 100 K.", "optB88-vdW": 0.0}, {"member": "Ir(111)", "note": "The precursor's carbon has no sink in the model's main runs, so any that stays shuts the face, and limits the growth by assumption. A lack of deposition by the precursor alone, or a window's upper end, is therefore no sign that it's stable. In the other limit, if its carbon can also become graphite with no barrier, which may be too easy, the precursor alone first goes on depositing at 75 °C in rev-vdW-DF2. Only bare C atoms and chains become graphite, so any other fragments can jam the face, and delay that by over 100 K. Only thresholds tell the two apart, so it may still rise in step with the dose.", "rev-vdW-DF2": 0.0, "optB88-vdW": 0.0, "RPBE": 0.0}, {"member": "Ir(211)", "note": "With shared crowding, 50 K. In the model all sites are alike, and each fragment and top has the best place that was found, so on this face every site can act as the step's edge, and the terraces have no paths of their own. As the precursor lands, a ligand already lets go of much of its hold on the metal, so its binding includes that, and its first barriers aren't those of the whole molecule. Whether a search finds such a form is partly chance, and can make similar precursors' binding differ by over 2 eV. The precursor's carbon has no sink in the model's main runs, so any that stays shuts the face, and limits the growth by assumption. A lack of deposition by the precursor alone, or a window's upper end, is therefore no sign that it's stable. In the other limit, if its carbon can also become graphite with no barrier, which may be too easy, the precursor alone first goes on depositing at 50 °C in rev-vdW-DF2. Only bare C atoms and chains become graphite, so any other fragments can jam the face, and delay that by over 100 K.", "rev-vdW-DF2": 0.0, "r²SCAN+rVV10": 0.0, "optB88-vdW": 0.0, "RPBE": 300.0}]}]}